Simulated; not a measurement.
{"formula": "Sr2Zn2Sb2O", "space_group": "P6_3/mmc", "property": "infrared spectrum", "method": {"name": "r²SCAN, from the harmonic vibrations at Γ and the Born charges", "program": "dft", "known_error": "In our tests of r²SCAN on 200 measured infrared and Raman lines of 41 crystals, half of the frequencies were within 1.6% and nine in ten within 7%, soft ones worst, but no intensity was compared with a measurement."}, "notes": ["By symmetry, the optical modes are 2A1g + 2E1g + 4E2g, seen in Raman spectra alone; 4A2u + 4E1u, seen in infrared spectra alone; and 4B1g + 3B2u + 3E2u, seen in neither.", "Only a few kinds of bond are examined in naming a mode's motion, so it may also stretch others.", "The lines are at their harmonic, transverse frequencies. Stability away from Γ wasn't calculated. Intensities are areas, averaged over directions and for a mole of the formula as it's written. A relative one has the largest as 100, and is null where symmetry forbids the line. Brackets give the direction of the field that is absorbed. Only the main shares of the kinetic energy are given.", "The values leave out spin–orbit coupling.", "The remaining notes are on the crystal's structure and ground state.", "The gap of an oxide of Zn, Cd, In or tetravalent Sn in r²SCAN is often half the real one.", "With spin–orbit coupling a gap in r²SCAN is usually too narrow, so it needn't be nearer the real one than the gap without."], "structure": {"cell": {"a": 4.458, "c": 19.675}, "sites": [["Sr", "2a", 0, 0, 0], ["Sr", "2b", 0, 0, 0.25], ["Zn", "4f", "1/3", "2/3", 0.1478], ["Sb", "4f", "1/3", "2/3", 0.6098], ["O", "2c", "1/3", "2/3", 0.25]], "relaxed_in": "r²SCAN", "starting_structure": "a guess, made by putting other elements into another crystal's structure, and relaxing or resizing it with learned potentials"}, "values": {"infrared_active_lines": 8, "strongest_line_cm-1": 497, "its_intensity_km_per_mol": 1524, "total_intensity_km_per_mol": 3376, "highest_polar_longitudinal_frequency_cm-1": 560, "lines": [{"frequency_cm-1": 40, "symmetry": "E2g", "relative_intensity": null, "raman_active": true, "kinetic_energy": "Sb 38%, Sr 29%, Zn 29%"}, {"frequency_cm-1": 45, "symmetry": "E2u", "relative_intensity": null, "raman_active": false, "kinetic_energy": "Sb 50%, Sr 32%, Zn 18%"}, {"frequency_cm-1": 57, "symmetry": "B1g", "relative_intensity": null, "raman_active": false, "kinetic_energy": "Sb 39%, Zn 32%, Sr 25%"}, {"frequency_cm-1": 71, "symmetry": "E1g", "relative_intensity": null, "raman_active": true, "kinetic_energy": "Sb 67%, Zn 33%"}, {"frequency_cm-1": 73, "symmetry": "B2u", "relative_intensity": null, "raman_active": false, "kinetic_energy": "Sb 65%, Sr 31%"}, {"frequency_cm-1": 82, "symmetry": "E1u (⊥ c)", "relative_intensity": 0, "raman_active": false, "kinetic_energy": "Sr 93%"}, {"frequency_cm-1": 98, "symmetry": "E2g", "relative_intensity": null, "raman_active": true, "kinetic_energy": "Sr 62%, Sb 30%"}, {"frequency_cm-1": 100, "symmetry": "E2u", "relative_intensity": null, "raman_active": false, "kinetic_energy": "Sr 67%, Zn 17%, Sb 17%"}, {"frequency_cm-1": 107, "symmetry": "E1u (⊥ c)", "relative_intensity": 14, "raman_active": false, "kinetic_energy": "Sr 66%, Sb 23%"}, {"frequency_cm-1": 107, "symmetry": "A1g", "relative_intensity": null, "raman_active": true, "kinetic_energy": "Sb 94%"}, {"frequency_cm-1": 115, "symmetry": "A2u (∥ c)", "relative_intensity": 14, "raman_active": false, "kinetic_energy": "Sr 56%, Sb 42%"}, {"frequency_cm-1": 129, "symmetry": "A2u (∥ c)", "relative_intensity": 6, "raman_active": false, "kinetic_energy": "Sr 76%, Zn 20%"}, {"frequency_cm-1": 135, "symmetry": "B1g", "relative_intensity": null, "raman_active": false, "kinetic_energy": "Sb 49%, Sr 48%"}, {"frequency_cm-1": 144, "symmetry": "B1g", "relative_intensity": null, "raman_active": false, "kinetic_energy": "Zn 61%, Sr 27%", "motion": "shifts Zn₂O groups"}, {"frequency_cm-1": 146, "symmetry": "A2u (∥ c)", "relative_intensity": 0, "raman_active": false, "kinetic_energy": "Zn 49%, Sr 36%"}, {"frequency_cm-1": 158, "symmetry": "B2u", "relative_intensity": null, "raman_active": false, "kinetic_energy": "Sr 69%, Sb 31%"}, {"frequency_cm-1": 180, "symmetry": "E2u", "relative_intensity": null, "raman_active": false, "kinetic_energy": "Zn 65%, Sb 33%", "motion": "turns Zn₂O groups"}, {"frequency_cm-1": 180, "symmetry": "E1g", "relative_intensity": null, "raman_active": true, "kinetic_energy": "Zn 67%, Sb 33%", "motion": "turns Zn₂O groups"}, {"frequency_cm-1": 181, "symmetry": "E1u (⊥ c)", "relative_intensity": 37, "raman_active": false, "kinetic_energy": "Zn 65%, Sb 32%", "motion": "stretches Zn–Sb"}, {"frequency_cm-1": 181, "symmetry": "E2g", "relative_intensity": null, "raman_active": true, "kinetic_energy": "Zn 66%, Sb 32%", "motion": "shifts Zn₂O groups"}, {"frequency_cm-1": 187, "symmetry": "A1g", "relative_intensity": null, "raman_active": true, "kinetic_energy": "Zn 94%", "motion": "stretches Zn–O symmetrically"}, {"frequency_cm-1": 188, "symmetry": "B2u", "relative_intensity": null, "raman_active": false, "kinetic_energy": "Zn 95%", "motion": "stretches Zn–O symmetrically"}, {"frequency_cm-1": 249, "symmetry": "E1u (⊥ c)", "relative_intensity": 50, "raman_active": false, "kinetic_energy": "O 92%", "motion": "bends Zn₂O groups"}, {"frequency_cm-1": 249, "symmetry": "E2g", "relative_intensity": null, "raman_active": true, "kinetic_energy": "O 92%", "motion": "bends Zn₂O groups"}, {"frequency_cm-1": 497, "symmetry": "A2u (∥ c)", "relative_intensity": 100, "raman_active": false, "kinetic_energy": "O 92%", "motion": "stretches Zn–O antisymmetrically"}, {"frequency_cm-1": 560, "symmetry": "B1g", "relative_intensity": null, "raman_active": false, "kinetic_energy": "O 93%", "motion": "stretches Zn–O antisymmetrically"}]}, "ground_state": {"method": "r²SCAN", "program": "dft", "energy_above_hull_meV_per_atom": 0, "magnetic_order": "none"}, "notes_on_the_results": {"notes": ["The Born charges, as means over directions and each element's atoms, are 2.60 for Sr, 1.90 for Zn, −2.89 for Sb and −3.21 for O. A line's dipole needn't follow from the mean Born charges, since their principal values run from −3.33 to −2.01 for Sb and from −4.98 to −2.33 for O."]}, "run_times": {"this_property": ["r²SCAN DFPT Γ-point phonons, permittivity and Born charges with their ground state (14 atoms, 98 k-points, 507-point k-mesh for the density and further k-points of its own for the field's response): 3.0 min on 16 vCPUs (AMD EPYC)."]}}